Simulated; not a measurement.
{"series": "Local modes of N_O–v_O(+1) across hosts", "what_changes": "the host", "about": "These values are gathered from the members' own records, and the series may have further members that aren't given here. A pair of members is compared in the methods that have both. The methods disagree on it if two put it in opposite orders, each by more than any stated margin, and it's otherwise too close to tell if one is within that margin. Signs are counted likewise. A percentage is null where the mean size is within the margin. Agreement between methods doesn't show that they're right.", "quantities": [{"quantity": "the harmonic wavenumber of the highest local vibrational mode of the defect's light atoms and their neighbours, in cm⁻¹", "methods_and_checks": ["Plane-wave PAW DFT in VASP, by finite displacements, in cells of 64 to 224 sites. Each method relaxes the defect itself, on one fixed lattice. A mode counts as local only outside the host's phonon bands, so a defect with none may still vibrate faster than one whose mode lies in a gap between them. Another method's value is for the mode that is highest in r²SCAN, though it may not be that method's own highest. It's r²SCAN's value times their ratio, which may be from a smaller cell or fewer k-points. A small v is a vacancy. For modes of heavier atoms, r²SCAN passed a check against 45 measured lines in semiconductors, with none in an oxide. It found no mode for one. Its harmonic values of the rest were 2.0% off on average and 9% at worst, and its changes between defects in one host were 8% off, with the right sign in 269 of the 270 that were over 3%. HSE06 was about 2% off, and PBEsol and RPBE 3 to 4% too low."], "members": [{"member": "bixbyite In₂O₃", "note": "In r²SCAN it lies 8% above the host's phonon bands. The light atom with the largest share is N (81%), which is nearest to In at 2.10 Å and In at 2.11 Å.", "r²SCAN": 678.0, "HSE06": 688.0, "PBEsol": 657.0, "RPBE": 674.0}, {"member": "bixbyite Sc₂O₃", "note": "In r²SCAN it lies 8% above the host's phonon bands. The light atom with the largest share is N (66%), which is nearest to Sc at 1.99 Å and Sc at 2.11 Å.", "r²SCAN": 757.0, "HSE06": 762.0, "PBEsol": 732.0, "RPBE": 752.0}, {"member": "bixbyite Y₂O₃", "note": "In r²SCAN it lies 8% above the host's phonon bands. The light atom with the largest share is N (74%), which is nearest to Y at 2.17 Å and Y at 2.28 Å.", "r²SCAN": 671.0, "HSE06": 673.0, "PBEsol": 647.0, "RPBE": 667.0}, {"member": "crystalline InGaZnO₄, with Ga and Zn ordered in rows", "note": "In r²SCAN it lies 16% above the host's phonon bands. The light atom with the largest share is N (86%), which is nearest to Ga at 1.85 Å and Ga at 1.90 Å.", "r²SCAN": 806.0, "HSE06": 812.0, "PBEsol": 778.0, "RPBE": 801.0}, {"member": "litharge-type SnO", "note": "In r²SCAN it lies 11% above the host's phonon bands. The light atom with the largest share is N (72%), which is nearest to Sn at 2.15 Å and Sn at 2.16 Å.", "r²SCAN": 594.0, "HSE06": 596.0, "PBEsol": 573.0, "RPBE": 581.0}, {"member": "orthorhombic Si₂N₂O", "note": "In r²SCAN it lies 12% above the host's phonon bands. The light atom with the largest share is N (77%), which is nearest to Si at 1.61 Å and Si at 1.61 Å. Its form may be metastable in r²SCAN.", "r²SCAN": 1353.0, "HSE06": 1378.0, "PBEsol": 1312.0, "RPBE": 1292.0}, {"member": "rutile GeO₂", "note": "In r²SCAN it lies 9% above the host's phonon bands. The light atom with the largest share is N (86%), which is nearest to Ge at 1.79 Å and Ge at 1.79 Å.", "r²SCAN": 938.0, "HSE06": 949.0, "PBEsol": 922.0, "RPBE": 932.0}, {"member": "rutile SnO₂", "note": "In r²SCAN it lies 7% above the host's phonon bands. The light atom with the largest share is N (89%), which is nearest to Sn at 1.98 Å and Sn at 1.98 Å.", "r²SCAN": 830.0, "HSE06": 842.0, "PBEsol": 810.0, "RPBE": 818.0}, {"member": "wurtzite ZnO", "note": "In r²SCAN it lies 21% above the host's phonon bands. The light atom with the largest share is N (88%), which is nearest to Zn at 1.87 Å and Zn at 1.90 Å.", "r²SCAN": 705.0, "HSE06": 717.0, "PBEsol": 688.0, "RPBE": 698.0}, {"member": "α-Al₂O₃", "note": "In r²SCAN it lies 6% above the host's phonon bands. The light atom with the largest share is N (72%), which is nearest to Al at 1.84 Å and Al at 1.86 Å.", "r²SCAN": 934.0, "HSE06": 933.0, "PBEsol": 917.0, "RPBE": 930.0}], "agreement": {"margin": 10.0, "all methods": {"on_each_member's_sign": {"agree": 10, "disagree": 0}, "on_each_pair's_order": {"agree": 43, "disagree": 0, "too_close_to_tell": 2}}, "HSE06 against r²SCAN": {"on_each_member's_sign": {"agree": 10, "disagree": 0}, "on_each_pair's_order": {"agree": 43, "disagree": 0, "too_close_to_tell": 2}, "mean_difference": 8.4, "mean_absolute_difference_as_percent_of_the_mean_size": 1.0, "mean_absolute_difference_in_changes_between_members_as_percent_of_their_mean_size": 3.6}, "PBEsol against r²SCAN": {"on_each_member's_sign": {"agree": 10, "disagree": 0}, "on_each_pair's_order": {"agree": 43, "disagree": 0, "too_close_to_tell": 2}, "mean_difference": -23.0, "mean_absolute_difference_as_percent_of_the_mean_size": 2.8, "mean_absolute_difference_in_changes_between_members_as_percent_of_their_mean_size": 3.4}, "RPBE against r²SCAN": {"on_each_member's_sign": {"agree": 10, "disagree": 0}, "on_each_pair's_order": {"agree": 43, "disagree": 0, "too_close_to_tell": 2}, "mean_difference": -12.1, "mean_absolute_difference_as_percent_of_the_mean_size": 1.5, "mean_absolute_difference_in_changes_between_members_as_percent_of_their_mean_size": 6.0}}}]}